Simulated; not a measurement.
{"material": "P-6m2 TaN(10-10) on F-43m SiGe(110)", "family": "metals on semiconductors and insulators", "design": {"substrate": "SiGe", "film": "TaN P-6m2", "fit": 1}, "method": "One abrupt interface between two stoichiometric slabs in vacuum, at 0 K, with the film strained to the substrate. Indices are on the axes of each space group's standard setting. Each crystal was relaxed beforehand in r²SCAN+rVV10 in VASP. The learned potential PET-MAD ranked its faces and endings, and with D3 chose the arrangement, and but for magnetic metals and some other magnets set the film's thinning and inner displacements and each slab's far face, which DFT holds as they are. r²SCAN+rVV10 in our DFT code (PAW, 480 eV, dipole correction) relaxed up to 6 Å on each side of the interface, and the same atoms of each slab alone, for up to three pairs of endings. The values are those of the pair with the highest work of separation less the cost of its two cuts, which is the potential's less what the bare slabs gain in DFT. Band edges are those of the unstrained bulk crystals in HSE06, plus any spin–orbit shift from r²SCAN in VASP, lined up by the atoms' potentials in each slab's middle, and followed to the interface along any field there.", "check_against_measurements": {"summary": "The barriers were compared with published measurements on 249 pairs, whatever face was measured and with a pair's two barriers related by its measured gap, and were 0.45 eV off for electrons and 0.53 for holes (root mean square), with the largest misses on wide gaps. Their differences between two substrates under one metal beat predicting none, though for electrons only narrowly without the gaps of over 5 eV, but those between two metals on one substrate didn't: they were 0.44 eV off against 0.38, though 70% of those measured at 0.2 eV or more had the right sign. The works were compared with those of 62 pairs, mostly from liquid drops on ceramics or glass and then raised by 28% (the median by which the solid metals' calculated surface energies exceed their liquids' measured surface tensions), and were 0.76 J/m² too high on average, most of all on nitrides, SiC and diamond, and their differences were worse than predicting none (1.04 against 0.54 J/m²). The dipole is unchecked. Where two metals' barriers were calculated to differ by 0.65 eV or more, the measured difference was typically a third of that, so a ranking of metals is the calculation's, and may not hold in real contacts. The 25 electron barriers that were calculated at 0.6 eV or less, with 1.5 eV or more for holes, were 0.5 eV too low on average. About a fifth of the library was added after this comparison: most of its magnets, ordered alloys and semimetals, every crystal of over 24 atoms, and those with Pr, Nd or a noble gas. Eleven electron barriers with those metals, seven of them Cr's, were then 0.77 eV off, or 0.43 without Cr on BN, which was 2.2 eV too low. Three more were stopped unfinished.", "properties": {"electron barrier": {"bar": "missed, with an error in a change of substrate of 0.63 eV, against a bar of 0.40 and 1.31 for predicting no change", "least_change_taken_as_resolved": "0.65 eV"}, "hole barrier": {"bar": "missed, with an error in a change of substrate of 0.80 eV, against a bar of 0.40 and 1.71 for predicting no change", "least_change_taken_as_resolved": "0.8 eV"}}, "failed": {"a barrier's change between two metals on one substrate": "an error of 0.44 eV, against a bar of 0.40 and 0.38 for predicting no change", "work of separation": "an error in a change of 1.04 J/m², against a bar of 0.45 and 0.54 for predicting no change"}}, "known_limit": "Against measurements of liquid metals on crystals with a gap, this method's works of separation did worse than predicting no change. They are those of ideal, clean faces, and can be many times the measured ones, above all on diamond, SiC and nitrides. Our DFT code often warns that a k-mesh, which is shifted off Γ, lacks the crystal's symmetry. For 107 bulk crystals with that warning, the HSE06 gaps were within 0.1 eV of VASP's. Its effect on the slabs is untested.", "warnings": ["Nothing tests how far the two crystals would react in time, or whether this interface could be grown. Other faces, endings or oxygen contents can give very different values."], "caution": "Some of these results are doubtful; see the notes after them.", "substrate": {"formula": "SiGe", "space_group": "F-43m", "lattice_lengths_A": [5.53, 5.53, 5.53], "face": "(110)", "cells_in_the_ending": 1, "outer_planes_before_relaxing": "SiGe, SiGe at 2.0 Å", "on_the_relaxed_bare_face": "each element's outermost atom lies at a depth of 0.0 Å for Ge and 0.8 Å for Si", "hse06_gap_eV": 1.01, "r2scan_rvv10_gap_without_spin_orbit_coupling_eV": 0.72, "spin_orbit_coupling_included": true, "bare_ionisation_energy_eV": 5.2, "bare_electron_affinity_eV": 4.2}, "film": {"formula": "TaN", "space_group": "P-6m2", "lattice_lengths_A": [2.931, 2.931, 2.881], "face": "(10-10)", "cells_in_the_ending": 1, "outer_planes_before_relaxing": "N, Ta at 0.8 Å, N at 2.5 Å", "on_the_relaxed_bare_face": "each element's outermost atom lies at a depth of 0.0 Å for N and 0.6 Å for Ta", "note": "The lattice lengths are the unstrained crystal's, and the bare levels the strained film's.", "bare_work_function_eV": 5.46}, "fit": "8 cells of TaN(10-10) on 3 of SiGe(110), with [0001] along [001], in 64.9 Å² and 158 atoms; the film is strained by +0.1% and −4.0% in the plane and +0.8% along its normal", "values": {"electron_barrier_eV": 0.06, "hole_barrier_eV": 0.95, "work_of_separation_J_per_m2": 1.13, "shortest_distance_across_A": 1.79, "interface_dipole_eV": 1.2}, "standard_errors": {"electron_barrier_eV": 0.2, "hole_barrier_eV": 0.2, "interface_dipole_eV": 0.2}, "definitions": {"electron_barrier_eV": "The substrate's conduction edge less the Fermi level.", "hole_barrier_eV": "The Fermi level less the substrate's valence edge.", "work_of_separation_J_per_m2": "The energy to part the interface into two relaxed slabs, with the film still strained.", "shortest_distance_across_A": "The shortest distance between an atom of the substrate and one of the film.", "interface_dipole_eV": "How far joining raises the film's levels against the substrate's, from where a common vacuum level puts them.", "standard_errors": "Rough allowances for tied endings, a field in a slab, charge in r²SCAN's bands or a semimetal's gap on the k-mesh. They aren't statistical, and leave out the method's own error."}, "search": ["the learned potential PET-MAD, with D3's dispersion, relaxed 32 placings, and has a work of separation of 1.33 J/m² for this one", "SiGe ends, before relaxing and in one cell of its face, in SiGe, SiGe at 2.0 Å", "TaN ends, before relaxing and in one cell of its face, in N, Ta at 0.8 Å, N at 2.5 Å", "the far face of SiGe, away from the interface, is capped with hydrogen, which the count of atoms includes"], "other_endings": [], "bonding": "shortest distance across 1.79 Å (N–Si, the film's atom first); contacts within 1.17 times their covalent radii and 0.7 Å of both atoms' shortest: N–Si 4.6 per nm² at 1.79–1.87 Å, N–Ge 3.1 per nm² at 1.99–2.08 Å, Ta–Ge 1.5 per nm² at 2.83 Å", "structure": {"cell_A": [[0.0, 5.53, 0.0], [-11.732, 0.0, 0.0], [0.0, 0.0, 50.4]], "symbols": "Ge Si Ge Si Ge Si Ge Si Ge Si Ge Si Ge Si Ge Si Ge Si Ge Si Ge Si Ge Si H H Ge Si Ge Si Ge Si Ge Si Ge Si Ge Si Ge Si Ge Si Ge Si Ge Si Ge Si Ge Si H H Ge Si Ge Si Ge Si Ge Si Ge Si Ge Si Ge Si Ge Si Ge Si Ge Si Ge Si Ge Si H H Ta N Ta N Ta N Ta N Ta N Ta N Ta N Ta N Ta N Ta N Ta N Ta N Ta N Ta N Ta N Ta N Ta N Ta N Ta N Ta N Ta N Ta N Ta N Ta N Ta N Ta N Ta N Ta N Ta N Ta N Ta N Ta N Ta N Ta N Ta N Ta N Ta N Ta N Ta N Ta N", "substrate_atoms": 78, "positions_from_the_learned_potential_A": [[-5.86, 2.75, 8.72], [-3.9, 1.4, 8.71], [-7.81, 0.0, 10.64], [-5.86, 4.15, 10.64], [-5.86, 2.77, 12.6], [-7.82, 1.38, 12.59], [-7.82, 0.0, 14.55], [-5.87, 4.15, 14.55], [-5.87, 2.77, 16.5], [-7.82, 1.38, 16.5], [-7.82, 5.53, 18.46], [-5.87, 4.15, 18.46], [-5.87, 2.77, 20.42], [-7.82, 1.38, 20.42], [-7.82, 0.0, 22.37], [-5.87, 4.15, 22.37], [-5.87, 2.77, 24.33], [-7.82, 1.38, 24.33], [-7.82, 5.53, 26.29], [-5.88, 4.13, 26.31], [-5.92, 2.7, 28.26], [-7.83, 1.32, 28.28], [-7.91, 5.32, 30.15], [-5.68, 4.08, 30.19], [-5.86, 3.64, 7.47], [-3.9, 0.52, 7.5], [-1.95, 2.75, 8.72], [-11.72, 1.4, 8.71], [-3.9, 0.0, 10.64], [-1.95, 4.15, 10.64], [-1.95, 2.77, 12.6], [-3.91, 1.38, 12.59], [-3.91, 0.0, 14.55], [-1.96, 4.15, 14.55], [-1.96, 2.77, 16.5], [-3.91, 1.38, 16.5], [-3.91, 5.53, 18.46], [-1.96, 4.15, 18.46], [-1.96, 2.77, 20.42], [-3.91, 1.38, 20.42], [-3.91, 0.0, 22.37], [-1.96, 4.15, 22.37], [-1.96, 2.77, 24.33], [-3.91, 1.38, 24.33], [-3.93, 5.53, 26.27], [-1.97, 4.17, 26.27], [-1.93, 2.8, 28.21], [-3.9, 1.47, 28.16], [-3.86, 5.51, 29.9], [-1.95, 4.18, 30.14], [-1.95, 3.64, 7.47], [-11.72, 0.52, 7.5], [-9.77, 2.75, 8.72], [-7.81, 1.4, 8.71], [-11.72, 0.0, 10.64], [-9.77, 4.15, 10.64], [-9.77, 2.77, 12.6], [-11.73, 1.38, 12.59], [0.0, 0.0, 14.55], [-9.78, 4.15, 14.55], [-9.78, 2.77, 16.5], [0.0, 1.38, 16.5], [0.0, 5.53, 18.46], [-9.78, 4.15, 18.46], [-9.78, 2.77, 20.42], [0.0, 1.38, 20.42], [0.0, 0.0, 22.37], [-9.78, 4.15, 22.37], [-9.78, 2.77, 24.33], [0.0, 1.38, 24.33], [-11.72, 5.49, 26.25], [-9.76, 4.13, 26.3], [-9.77, 2.69, 28.23], [-0.03, 1.43, 28.12], [-11.68, 0.1, 30.02], [-10.06, 3.99, 30.2], [-9.77, 3.64, 7.47], [-7.81, 0.52, 7.5], [-6.56, 4.95, 42.93], [-8.03, 0.8, 42.07], [-8.03, 4.95, 40.37], [-9.49, 0.8, 39.52], [-6.56, 4.95, 37.82], [-8.02, 0.8, 36.97], [-8.03, 4.94, 35.28], [-9.49, 0.79, 34.43], [-9.47, 4.92, 32.74], [-8.02, 0.76, 31.92], [-3.63, 4.95, 42.93], [-5.09, 0.8, 42.07], [-5.09, 4.95, 40.37], [-6.56, 0.8, 39.52], [-3.63, 4.95, 37.82], [-5.09, 0.8, 36.97], [-5.08, 4.95, 35.27], [-6.56, 0.8, 34.45], [-6.57, 4.94, 32.73], [-5.13, 0.83, 32.05], [-0.69, 4.95, 42.93], [-2.16, 0.8, 42.07], [-2.16, 4.95, 40.37], [-3.63, 0.8, 39.52], [-0.69, 4.95, 37.82], [-2.16, 0.8, 36.97], [-2.16, 4.95, 35.25], [-3.63, 0.81, 34.42], [-3.64, 5.0, 32.66], [-2.14, 0.85, 32.05], [-9.49, 4.95, 42.93], [-10.96, 0.8, 42.07], [-10.96, 4.95, 40.37], [-0.7, 0.8, 39.52], [-9.49, 4.95, 37.82], [-10.96, 0.8, 36.97], [-10.96, 4.95, 35.26], [-0.69, 0.81, 34.42], [-0.7, 4.97, 32.69], [-10.99, 0.78, 31.88], [-6.56, 2.18, 42.93], [-8.03, 3.56, 42.07], [-8.03, 2.18, 40.37], [-9.49, 3.57, 39.52], [-6.56, 2.18, 37.82], [-8.02, 3.57, 36.97], [-8.03, 2.18, 35.27], [-9.5, 3.55, 34.43], [-9.47, 2.15, 32.7], [-8.03, 3.52, 32.08], [-3.63, 2.18, 42.93], [-5.09, 3.56, 42.07], [-5.09, 2.18, 40.37], [-6.56, 3.57, 39.52], [-3.63, 2.18, 37.82], [-5.09, 3.57, 36.97], [-5.09, 2.19, 35.26], [-6.55, 3.56, 34.44], [-6.57, 2.17, 32.72], [-5.16, 3.56, 31.84], [-0.69, 2.18, 42.93], [-2.16, 3.56, 42.07], [-2.16, 2.18, 40.37], [-3.63, 3.57, 39.52], [-0.69, 2.18, 37.82], [-2.16, 3.57, 36.97], [-2.16, 2.19, 35.25], [-3.62, 3.58, 34.38], [-3.64, 2.19, 32.67], [-2.14, 3.58, 31.82], [-9.49, 2.18, 42.93], [-10.96, 3.56, 42.07], [-10.96, 2.18, 40.37], [-0.7, 3.57, 39.52], [-9.49, 2.18, 37.82], [-10.96, 3.57, 36.97], [-10.96, 2.18, 35.26], [-0.69, 3.57, 34.39], [-0.68, 2.18, 32.67], [-10.85, 3.54, 31.82]], "relaxed_positions_A": [[-5.86, 2.75, 8.72], [-3.9, 1.4, 8.71], [-7.81, 0.0, 10.64], [-5.86, 4.15, 10.64], [-5.86, 2.77, 12.6], [-7.82, 1.38, 12.59], [-7.82, 0.0, 14.55], [-5.87, 4.15, 14.55], [-5.87, 2.77, 16.5], [-7.82, 1.38, 16.5], [-7.82, 5.53, 18.46], [-5.87, 4.15, 18.46], [-5.87, 2.77, 20.42], [-7.82, 1.38, 20.42], [-7.82, 0.0, 22.37], [-5.87, 4.15, 22.37], [-5.87, 2.77, 24.33], [-7.82, 1.38, 24.33], [-7.82, 5.52, 26.28], [-5.87, 4.13, 26.32], [-5.9, 2.72, 28.29], [-7.81, 1.31, 28.27], [-7.91, 5.35, 30.18], [-5.67, 4.12, 30.19], [-5.86, 3.64, 7.47], [-3.9, 0.52, 7.5], [-1.95, 2.75, 8.72], [-11.72, 1.4, 8.71], [-3.9, 0.0, 10.64], [-1.95, 4.15, 10.64], [-1.95, 2.77, 12.6], [-3.91, 1.38, 12.59], [-3.91, 0.0, 14.55], [-1.96, 4.15, 14.55], [-1.96, 2.77, 16.5], [-3.91, 1.38, 16.5], [-3.91, 5.53, 18.46], [-1.96, 4.15, 18.46], [-1.96, 2.77, 20.42], [-3.91, 1.38, 20.42], [-3.91, 0.0, 22.37], [-1.96, 4.15, 22.37], [-1.96, 2.77, 24.33], [-3.91, 1.38, 24.33], [-3.92, 5.54, 26.26], [-1.96, 4.18, 26.27], [-1.9, 2.81, 28.22], [-3.87, 1.46, 28.15], [-3.83, 5.47, 29.86], [-1.94, 4.19, 30.14], [-1.95, 3.64, 7.47], [-11.72, 0.52, 7.5], [-9.77, 2.75, 8.72], [-7.81, 1.4, 8.71], [-11.72, 0.0, 10.64], [-9.77, 4.15, 10.64], [-9.77, 2.77, 12.6], [-11.73, 1.38, 12.59], [0.0, 0.0, 14.55], [-9.78, 4.15, 14.55], [-9.78, 2.77, 16.5], [0.0, 1.38, 16.5], [0.0, 5.53, 18.46], [-9.78, 4.15, 18.46], [-9.78, 2.77, 20.42], [0.0, 1.38, 20.42], [0.0, 0.0, 22.37], [-9.78, 4.15, 22.37], [-9.78, 2.77, 24.33], [0.0, 1.38, 24.33], [-11.71, 5.48, 26.24], [-9.75, 4.13, 26.3], [-9.75, 2.69, 28.24], [-0.01, 1.43, 28.1], [-11.67, 0.11, 30.03], [-10.04, 4.01, 30.21], [-9.77, 3.64, 7.47], [-7.81, 0.52, 7.5], [-6.58, 4.96, 42.95], [-8.05, 0.81, 42.08], [-8.05, 4.96, 40.39], [-9.52, 0.81, 39.53], [-6.58, 4.96, 37.84], [-8.04, 0.81, 36.98], [-8.05, 4.96, 35.3], [-9.52, 0.81, 34.42], [-9.49, 4.94, 32.77], [-8.04, 0.77, 31.92], [-3.65, 4.96, 42.95], [-5.11, 0.81, 42.08], [-5.12, 4.96, 40.39], [-6.58, 0.81, 39.53], [-3.65, 4.96, 37.84], [-5.11, 0.81, 36.98], [-5.1, 4.96, 35.28], [-6.59, 0.81, 34.45], [-6.59, 4.96, 32.77], [-5.17, 0.86, 32.1], [-0.72, 4.96, 42.95], [-2.18, 0.81, 42.08], [-2.18, 4.96, 40.39], [-3.65, 0.81, 39.53], [-0.71, 4.96, 37.84], [-2.18, 0.81, 36.98], [-2.18, 4.96, 35.26], [-3.65, 0.83, 34.41], [-3.66, 5.02, 32.65], [-2.16, 0.87, 32.08], [-9.51, 4.96, 42.95], [-10.98, 0.81, 42.08], [-10.98, 4.96, 40.39], [-0.72, 0.81, 39.53], [-9.51, 4.96, 37.84], [-10.98, 0.81, 36.98], [-10.98, 4.96, 35.28], [-0.71, 0.82, 34.41], [-0.72, 4.98, 32.72], [-11.01, 0.79, 31.88], [-6.58, 2.2, 42.95], [-8.05, 3.58, 42.08], [-8.05, 2.2, 40.39], [-9.52, 3.58, 39.53], [-6.58, 2.2, 37.84], [-8.04, 3.58, 36.98], [-8.05, 2.19, 35.29], [-9.52, 3.56, 34.44], [-9.49, 2.17, 32.71], [-8.05, 3.53, 32.09], [-3.65, 2.2, 42.95], [-5.11, 3.58, 42.08], [-5.12, 2.2, 40.39], [-6.58, 3.58, 39.53], [-3.65, 2.2, 37.84], [-5.11, 3.58, 36.98], [-5.1, 2.2, 35.28], [-6.57, 3.57, 34.44], [-6.59, 2.18, 32.75], [-5.19, 3.58, 31.84], [-0.72, 2.2, 42.95], [-2.18, 3.58, 42.08], [-2.18, 2.2, 40.39], [-3.65, 3.58, 39.53], [-0.71, 2.2, 37.84], [-2.18, 3.58, 36.98], [-2.18, 2.2, 35.26], [-3.64, 3.59, 34.36], [-3.66, 2.19, 32.68], [-2.15, 3.59, 31.82], [-9.51, 2.2, 42.95], [-10.98, 3.58, 42.08], [-10.98, 2.2, 40.39], [-0.72, 3.58, 39.53], [-9.51, 2.2, 37.84], [-10.98, 3.58, 36.98], [-10.98, 2.19, 35.27], [-0.71, 3.58, 34.38], [-0.7, 2.19, 32.68], [-10.86, 3.56, 31.83]], "largest_force_eV_per_A": 0.019}, "notes_on_the_results": {"warnings": ["Alone, the slab of SiGe has states deep in its gap, as a face that isn't fully reconstructed does. Its bare levels, the dipole and the work may therefore be far from a real surface's, and so may the line-up where the crystals hardly bond.", "The Fermi level has reached r²SCAN's own conduction band, whose carriers hold it back, so the barriers are less sure. The edges are read just behind the relaxed atoms."]}, "run_times": ["structure search with the learned potential PET-MAD and D3 (158 atoms): 308 s on 16 vCPUs (AMD EPYC).", "r²SCAN+rVV10 potentials and edges of a bulk crystal in our DFT code (2 atoms): 3 s on 16 vCPUs (AMD EPYC).", "HSE06 band edges of a bulk crystal in our DFT code (2 atoms): 4 s on 16 vCPUs (AMD EPYC).", "r²SCAN+rVV10 relaxation of a slab in our DFT code, 3 runs (78 to 158 atoms): 46 to 566 s each on 16 vCPUs (AMD EPYC).", "r²SCAN+rVV10 single point of a slab in our DFT code (158 atoms): 201 s on 60 vCPUs (AMD EPYC).", "r²SCAN+rVV10 single point of a slab in our DFT code, 2 runs (78 to 80 atoms): 49 to 88 s each on 16 vCPUs (AMD EPYC)."]}